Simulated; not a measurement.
{"material": "Fm-3m HfO₂(111) on P-3m1 ZrS₂(0001)", "family": "junctions of semiconductors and insulators", "design": {"substrate": "ZrS2", "film": "HfO2 Fm-3m", "fit": 1}, "method": "One abrupt interface between two stoichiometric slabs in vacuum, at 0 K, with the film strained to the substrate. Indices are on the axes of each space group's standard setting. Each crystal was relaxed beforehand in r²SCAN+rVV10 in VASP. The learned potential PET-MAD ranked its faces and endings, and with D3 chose the arrangement, and but for magnetic metals and some other magnets set the film's thinning and inner displacements and each slab's far face, which DFT holds as they are. r²SCAN+rVV10 in our DFT code (PAW, 480 eV, dipole correction) relaxed up to 6 Å on each side of the interface, and the same atoms of each slab alone, for up to three pairs of endings. The values are those of the pair with the highest work of separation less the cost of its two cuts, which is the potential's less what the bare slabs gain in DFT. Band edges are those of the unstrained bulk crystals in HSE06, plus any spin–orbit shift from r²SCAN in VASP, lined up by the atoms' potentials in each slab's middle, and followed to the interface along any field there.", "check_against_measurements": {"summary": "The valence offsets were compared with published measurements on 103 pairs, whatever face was measured, and the conduction offsets on 40, many of them derived from measured gaps. They were 0.91 and 0.93 eV off (root mean square). Half of the valence offsets were within 0.38 eV, but 19 missed by over 1 eV, and the worst by 3.9 eV. Sorted afterwards, those with a face that is said to be made neutral by a partly filled plane, or with a warning of a field, did no better than predicting no change, and those with a gap of over 6 eV were about 1.2 eV off. The work and the dipole are unchecked. About a fifth of the library was added after this comparison: most of its magnets, ordered alloys and semimetals, every crystal of over 24 atoms, and those with Pr, Nd or a noble gas.", "properties": {"valence offset": {"bar": "missed, with a mean error in a change of 0.92 eV, against a bar of 0.35 and 1.76 for predicting no change", "least_change_taken_as_resolved": "0.95 eV"}, "conduction offset": {"bar": "missed, with a mean error in a change of 0.70 eV, against a bar of 0.35 and 1.42 for predicting no change", "least_change_taken_as_resolved": "0.95 eV"}}}, "known_limit": "Our DFT code often warns that a k-mesh, which is shifted off Γ, lacks the crystal's symmetry. For 107 bulk crystals with that warning, the HSE06 gaps were within 0.1 eV of VASP's. Its effect on the slabs is untested.", "warnings": ["Nothing tests how far the two crystals would react in time, or whether this interface could be grown. Other faces, endings or oxygen contents can give very different values."], "substrate": {"formula": "ZrS2", "space_group": "P-3m1", "lattice_lengths_A": [3.678, 3.678, 5.856], "face": "(0001)", "cells_in_the_ending": 1, "outer_planes_before_relaxing": "S, Zr at 1.4 Å, S at 2.9 Å", "on_the_relaxed_bare_face": "each element's outermost atom lies at a depth of 0.0 Å for S and 1.4 Å for Zr", "hse06_gap_eV": 1.67, "r2scan_rvv10_gap_without_spin_orbit_coupling_eV": 1.17, "spin_orbit_coupling_included": true, "bare_ionisation_energy_eV": 6.84, "bare_electron_affinity_eV": 5.17}, "film": {"formula": "HfO2", "space_group": "Fm-3m", "lattice_lengths_A": [5.038, 5.038, 5.038], "face": "(111)", "cells_in_the_ending": 1, "outer_planes_before_relaxing": "O, Hf at 0.7 Å, O at 1.5 Å, O at 2.9 Å", "on_the_relaxed_bare_face": "each element's outermost atom lies at a depth of 0.0 Å for O and 0.7 Å for Hf", "note": "The lattice lengths are the unstrained crystal's, and the bare levels the strained film's.", "hse06_gap_eV": 5.43, "r2scan_rvv10_gap_without_spin_orbit_coupling_eV": 4.29, "spin_orbit_coupling_included": true, "bare_ionisation_energy_eV": 7.67, "bare_electron_affinity_eV": 2.23}, "fit": "1 cell of HfO₂(111) on 1 of ZrS₂(0001), with [1-10] along [11-20], in 11.7 Å² and 33 atoms; the film is strained by +3.2% and +3.2% in the plane and −3.4% along its normal", "values": {"valence_offset_eV": -0.13, "conduction_offset_eV": 3.63, "work_of_separation_J_per_m2": 0.47, "shortest_distance_across_A": 3.14, "interface_dipole_eV": 0.69, "alignment": "between types I and II, as the two valence edges are nearly level"}, "standard_errors": {}, "definitions": {"valence_offset_eV": "The film's valence edge less the substrate's.", "conduction_offset_eV": "The film's conduction edge less the substrate's.", "work_of_separation_J_per_m2": "The energy to part the interface into two relaxed slabs, with the film still strained.", "shortest_distance_across_A": "The shortest distance between an atom of the substrate and one of the film.", "interface_dipole_eV": "How far joining raises the film's levels against the substrate's, from where a common vacuum level puts them."}, "search": ["the learned potential PET-MAD, with D3's dispersion, relaxed 32 placings, and has a work of separation of 0.61 J/m² for this one", "ZrS₂ ends, before relaxing and in one cell of its face, in S, Zr at 1.4 Å, S at 2.9 Å", "HfO₂ ends, before relaxing and in one cell of its face, in O, Hf at 0.7 Å, O at 1.5 Å, O at 2.9 Å"], "other_endings": [], "bonding": "shortest distance across 3.14 Å (Hf–S, the film's atom first); contacts within 1.17 times their covalent radii and 0.7 Å of both atoms' shortest: Hf–S 8.5 per nm² at 3.14 Å", "structure": {"cell_A": [[3.678, 0.0, 0.0], [-1.839, 3.185, 0.0], [0.0, 0.0, 56.0]], "symbols": "S Zr S S Zr S S Zr S S Zr S O Hf O O Hf O O Hf O O Hf O O Hf O O Hf O O Hf O", "substrate_atoms": 12, "positions_from_the_learned_potential_A": [[1.84, 1.05, 7.51], [1.84, 3.17, 8.95], [-0.0, 2.12, 10.38], [1.84, 1.06, 13.3], [0.0, 0.0, 14.74], [0.0, 2.12, 16.18], [1.84, 1.06, 19.16], [0.0, 0.0, 20.6], [0.0, 2.12, 22.04], [1.84, 1.11, 24.96], [-0.01, 0.05, 26.39], [-0.01, 2.17, 27.84], [1.83, 1.12, 48.49], [-0.02, 2.17, 47.76], [-0.01, 0.06, 47.08], [-0.01, 2.18, 45.68], [-0.02, 0.06, 44.98], [1.83, 1.12, 44.31], [-0.01, 0.06, 42.83], [1.83, 1.12, 42.16], [-0.01, 2.18, 41.49], [1.83, 1.12, 40.02], [-0.01, 2.18, 39.35], [-0.01, 0.06, 38.68], [-0.01, 2.18, 37.21], [-0.01, 0.06, 36.54], [1.83, 1.12, 35.87], [-0.01, 0.06, 34.4], [1.83, 1.12, 33.71], [-0.01, 2.18, 33.03], [1.83, 1.12, 31.63], [-0.01, 2.18, 30.93], [-0.01, 0.05, 30.28]], "relaxed_positions_A": [[1.84, 1.05, 7.51], [1.84, 3.17, 8.95], [-0.0, 2.12, 10.38], [1.84, 1.06, 13.3], [0.0, 0.0, 14.74], [0.0, 2.12, 16.18], [1.84, 1.06, 19.16], [0.0, 0.0, 20.6], [0.0, 2.12, 22.04], [1.83, 1.1, 24.98], [-0.01, 0.04, 26.41], [-0.01, 2.16, 27.85], [1.83, 1.11, 48.53], [-0.01, 2.16, 47.8], [-0.01, 0.05, 47.11], [-0.01, 2.17, 45.72], [-0.02, 0.05, 45.02], [1.83, 1.11, 44.35], [-0.01, 0.05, 42.87], [1.83, 1.11, 42.2], [-0.01, 2.17, 41.53], [1.83, 1.11, 40.06], [-0.01, 2.17, 39.39], [-0.01, 0.05, 38.72], [-0.01, 2.17, 37.25], [-0.01, 0.05, 36.58], [1.83, 1.11, 35.91], [-0.01, 0.05, 34.43], [1.83, 1.11, 33.75], [-0.01, 2.17, 33.07], [1.83, 1.11, 31.67], [-0.01, 2.17, 30.99], [-0.01, 0.05, 30.3]], "largest_force_eV_per_A": 0.068}, "run_times": ["structure search with the learned potential PET-MAD and D3 (33 atoms): 109 s on 16 vCPUs (AMD EPYC).", "r²SCAN+rVV10 potentials and edges of a bulk crystal in our DFT code, 2 runs (3 atoms): 7 to 11 s each on 16 vCPUs (Intel Xeon).", "HSE06 band edges of a bulk crystal in our DFT code, 2 runs (3 atoms): 8 s each on 16 vCPUs (AMD EPYC, Intel Xeon).", "r²SCAN+rVV10 relaxation of a slab in our DFT code, 3 runs (12 to 33 atoms): 19 to 192 s each on 16 vCPUs (Intel Xeon).", "r²SCAN+rVV10 single point of a slab in our DFT code, 3 runs (12 to 33 atoms): 19 to 75 s each on 16 vCPUs (Intel Xeon)."]}